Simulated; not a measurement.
{"material": "I-4 Ti₃Ge(101) on P6₃/mmc K₃P(10-10)", "family": "metals on semiconductors and insulators", "design": {"substrate": "K3P", "film": "Ti3Ge", "fit": 1}, "method": "One abrupt interface between two stoichiometric slabs in vacuum, at 0 K, with the film strained to the substrate. Indices are on the axes of each space group's standard setting. Each crystal was relaxed beforehand in r²SCAN+rVV10 in VASP. The learned potential PET-MAD ranked its faces and endings, and with D3 chose the arrangement, and but for magnetic metals and some other magnets set the film's thinning and inner displacements and each slab's far face, which DFT holds as they are. r²SCAN+rVV10 in our DFT code (PAW, 480 eV, dipole correction) relaxed up to 6 Å on each side of the interface, and the same atoms of each slab alone, for up to three pairs of endings. The values are those of the pair with the highest work of separation less the cost of its two cuts, which is the potential's less what the bare slabs gain in DFT. Band edges are those of the unstrained bulk crystals in HSE06, plus any spin–orbit shift from r²SCAN in VASP, lined up by the atoms' potentials in each slab's middle, and followed to the interface along any field there.", "check_against_measurements": {"summary": "The barriers were compared with published measurements on 249 pairs, whatever face was measured and with a pair's two barriers related by its measured gap, and were 0.45 eV off for electrons and 0.53 for holes (root mean square), with the largest misses on wide gaps. Their differences between two substrates under one metal beat predicting none, though for electrons only narrowly without the gaps of over 5 eV, but those between two metals on one substrate didn't: they were 0.44 eV off against 0.38, though 70% of those measured at 0.2 eV or more had the right sign. The works were compared with those of 62 pairs, mostly from liquid drops on ceramics or glass and then raised by 28% (the median by which the solid metals' calculated surface energies exceed their liquids' measured surface tensions), and were 0.76 J/m² too high on average, most of all on nitrides, SiC and diamond, and their differences were worse than predicting none (1.04 against 0.54 J/m²). The dipole is unchecked. Where two metals' barriers were calculated to differ by 0.65 eV or more, the measured difference was typically a third of that, so a ranking of metals is the calculation's, and may not hold in real contacts. The 25 electron barriers that were calculated at 0.6 eV or less, with 1.5 eV or more for holes, were 0.5 eV too low on average. About a fifth of the library was added after this comparison: most of its magnets, ordered alloys and semimetals, every crystal of over 24 atoms, and those with Pr, Nd or a noble gas. Eleven electron barriers with those metals, seven of them Cr's, were then 0.77 eV off, or 0.43 without Cr on BN, which was 2.2 eV too low. Three more were stopped unfinished.", "properties": {"electron barrier": {"bar": "missed, with an error in a change of substrate of 0.63 eV, against a bar of 0.40 and 1.31 for predicting no change", "least_change_taken_as_resolved": "0.65 eV"}, "hole barrier": {"bar": "missed, with an error in a change of substrate of 0.80 eV, against a bar of 0.40 and 1.71 for predicting no change", "least_change_taken_as_resolved": "0.8 eV"}}, "failed": {"a barrier's change between two metals on one substrate": "an error of 0.44 eV, against a bar of 0.40 and 0.38 for predicting no change", "work of separation": "an error in a change of 1.04 J/m², against a bar of 0.45 and 0.54 for predicting no change"}}, "known_limit": "Against measurements of liquid metals on crystals with a gap, this method's works of separation did worse than predicting no change. They are those of ideal, clean faces, and can be many times the measured ones, above all on diamond, SiC and nitrides.", "warnings": ["Nothing tests how far the two crystals would react in time, or whether this interface could be grown. Other faces, endings or oxygen contents can give very different values."], "caution": "Some of these results are doubtful; see the notes after them.", "substrate": {"formula": "K3P", "space_group": "P6_3/mmc", "lattice_lengths_A": [5.642, 5.642, 9.967], "face": "(10-10)", "cells_in_the_ending": 1, "outer_planes_before_relaxing": "K, K₂P at 1.6 Å (the cut goes through a plane of K₂, and leaves it partly filled, with K)", "on_the_relaxed_bare_face": "each element's outermost atom lies at a depth of 0.0 Å for K and 1.8 Å for P", "hse06_gap_eV": 0.87, "r2scan_rvv10_gap_without_spin_orbit_coupling_eV": 0.59, "spin_orbit_coupling_included": false, "bare_ionisation_energy_eV": 2.44, "bare_electron_affinity_eV": 1.57}, "film": {"formula": "Ti3Ge", "space_group": "I-4", "lattice_lengths_A": [10.184, 10.184, 5.129], "face": "(101)", "cells_in_the_ending": 1, "outer_planes_before_relaxing": "Ti₂, TiGe at 0.8 Å, Ti₂Ge at 1.3 Å, Ti at 1.8 Å", "on_the_relaxed_bare_face": "each element's outermost atom lies at a depth of 0.0 Å for Ti and 0.3 Å for Ge", "note": "The lattice lengths are the unstrained crystal's, and the bare levels the strained film's.", "bare_work_function_eV": 3.74}, "fit": "2 cells of Ti₃Ge(101) on 2 of K₃P(10-10), with [010] along [0001], in 112.5 Å² and 176 atoms; the film is strained by −1.1% and −2.1% in the plane and +1.1% along its normal", "values": {"electron_barrier_eV": 0.03, "hole_barrier_eV": 0.84, "work_of_separation_J_per_m2": 1.34, "shortest_distance_across_A": 2.39, "interface_dipole_eV": 2.15}, "standard_errors": {"work_of_separation_J_per_m2": 0.01, "electron_barrier_eV": 0.21, "hole_barrier_eV": 0.21, "interface_dipole_eV": 0.2, "shortest_distance_across_A": 0.02}, "definitions": {"electron_barrier_eV": "The substrate's conduction edge less the Fermi level.", "hole_barrier_eV": "The Fermi level less the substrate's valence edge.", "work_of_separation_J_per_m2": "The energy to part the interface into two relaxed slabs, with the film still strained.", "shortest_distance_across_A": "The shortest distance between an atom of the substrate and one of the film.", "interface_dipole_eV": "How far joining raises the film's levels against the substrate's, from where a common vacuum level puts them.", "standard_errors": "Rough allowances for tied endings, a field in a slab, charge in r²SCAN's bands or a semimetal's gap on the k-mesh. They aren't statistical, and leave out the method's own error."}, "search": ["the learned potential PET-MAD, with D3's dispersion, relaxed 30 placings of 3 pairs of endings, and has a work of separation of 1.36 J/m² for this one", "K₃P ends, before relaxing and in one cell of its face, in K, K₂P at 1.6 Å (the cut goes through a plane of K₂, and leaves it partly filled, with K)", "Ti₃Ge ends, before relaxing and in one cell of its face, in Ti₂, TiGe at 0.8 Å, Ti₂Ge at 1.3 Å, Ti at 1.8 Å"], "other_endings": ["in the same DFT with Ti₃Ge ending in Ti, TiGe at 0.6 Å, Ti₂Ge at 1.1 Å, Ti at 1.6 Å (the cut goes through a plane of Ti₂, and leaves it partly filled, with Ti), which ranks 0.06 J/m² behind: electron barrier −0.09 eV, hole barrier 0.96 eV, dipole +2.23 eV and work of separation 1.33 J/m², with a bare work function of 3.71 eV for Ti₃Ge and Ti–P nearest across (its joined cell's furthest atom, of K, moved 3.93 Å; less sure, for charge in r²SCAN's own bands, a negative barrier and a rearranged joined cell)", "in the same DFT with Ti₃Ge ending in Ge, Ti₂ at 0.7 Å, Ti₃ at 1.2 Å, TiGe at 1.8 Å, which ranks 0.21 J/m² behind: electron barrier −0.25 eV, hole barrier 1.12 eV, dipole +2.74 eV and work of separation 1.11 J/m², with a bare work function of 4.06 eV for Ti₃Ge and Ti–P nearest across (its joined cell's furthest atom, of K, moved 3.02 Å; less sure, for charge in r²SCAN's own bands, a negative barrier and a rearranged joined cell)", "another pair of endings ties with the first, in this ranking or in the potential's alone, so its values could have come first"], "bonding": "shortest distance across 2.39 Å (Ti–P, the film's atom first); contacts within 1.17 times their covalent radii and 0.7 Å of both atoms' shortest: Ti–P 5.3 per nm² at 2.39–2.69 Å, Ti–K 4.4 per nm² at 3.20–3.63 Å, Ge–K 6.2 per nm² at 3.39–3.75 Å", "structure": {"cell_A": [[0.0, 9.967, 0.0], [-11.284, 0.0, 0.0], [0.0, 0.0, 53.76]], "symbols": "K K K P K K P K K K K P K K P K K K K P K K P K K K K P K K P K K K K P K K P K K K K P K K P K K K K P K K P K K K K P K K P K K K K P K K P K K K K P K K P K Ge Ti Ti Ti Ti Ti Ti Ge Ti Ti Ti Ge Ge Ti Ti Ti Ge Ti Ti Ti Ti Ti Ti Ge Ti Ti Ti Ge Ge Ti Ti Ti Ge Ti Ti Ti Ti Ti Ti Ge Ti Ti Ti Ge Ge Ti Ti Ti Ge Ti Ti Ti Ti Ti Ti Ge Ti Ti Ti Ge Ge Ti Ti Ti Ge Ti Ti Ti Ti Ti Ti Ge Ti Ti Ti Ge Ge Ti Ti Ti Ge Ti Ti Ti Ti Ti Ti Ge Ti Ti Ti Ge Ge Ti Ti Ti", "substrate_atoms": 80, "positions_from_the_learned_potential_A": [[-2.82, 7.48, 7.37], [-0.0, 4.24, 8.89], [-0.0, 0.74, 8.9], [-0.01, 7.47, 9.14], [-2.83, 5.77, 10.69], [-2.82, 9.18, 10.7], [-2.83, 2.49, 10.52], [-11.28, 7.47, 12.36], [-0.0, 2.49, 12.19], [-2.82, 4.18, 13.92], [-2.82, 0.81, 13.92], [-2.82, 7.48, 13.92], [-5.64, 5.79, 15.55], [-5.64, 9.16, 15.55], [-5.64, 2.49, 15.55], [-2.82, 7.48, 17.18], [-2.82, 2.49, 17.18], [-0.0, 4.18, 18.81], [-0.0, 0.81, 18.81], [-0.0, 7.48, 18.81], [-2.82, 5.79, 20.44], [-2.82, 9.16, 20.44], [-2.82, 2.49, 20.44], [-0.0, 7.48, 22.07], [-0.0, 2.49, 22.07], [-2.82, 4.18, 23.7], [-2.82, 0.81, 23.7], [-2.82, 7.48, 23.7], [-5.64, 5.79, 25.33], [-5.64, 9.16, 25.33], [-5.64, 2.49, 25.33], [-2.85, 7.16, 26.9], [-2.98, 2.67, 26.88], [-11.09, 4.08, 28.2], [-1.29, 0.0, 28.6], [-11.11, 7.28, 28.28], [-3.12, 2.74, 31.34], [-2.18, 6.82, 30.32], [-1.47, 9.83, 31.76], [-5.65, 6.9, 31.63], [-8.46, 7.48, 7.37], [-5.65, 4.24, 8.89], [-5.64, 0.74, 8.9], [-5.65, 7.47, 9.14], [-8.47, 5.77, 10.69], [-8.47, 9.18, 10.7], [-8.47, 2.49, 10.52], [-5.64, 7.47, 12.36], [-5.65, 2.49, 12.19], [-8.46, 4.18, 13.92], [-8.46, 0.81, 13.92], [-8.46, 7.48, 13.92], [-11.28, 5.79, 15.55], [-11.28, 9.16, 15.55], [-11.28, 2.49, 15.55], [-8.46, 7.48, 17.18], [-8.46, 2.49, 17.18], [-5.64, 4.18, 18.81], [-5.64, 0.81, 18.81], [-5.64, 7.48, 18.81], [-8.46, 5.79, 20.44], [-8.46, 9.16, 20.44], [-8.46, 2.49, 20.44], [-5.64, 7.48, 22.07], [-5.64, 2.49, 22.07], [-8.46, 4.18, 23.7], [-8.46, 0.81, 23.7], [-8.46, 7.48, 23.7], [-11.28, 5.79, 25.33], [-11.28, 9.16, 25.33], [-11.28, 2.49, 25.33], [-8.32, 7.47, 26.95], [-8.35, 1.83, 27.0], [-6.05, 4.2, 28.76], [-5.62, 0.16, 30.11], [-5.58, 7.33, 28.52], [-8.91, 6.06, 30.41], [-9.58, 9.44, 30.59], [-7.75, 2.62, 31.44], [-10.98, 2.5, 31.75], [-2.71, 7.51, 46.39], [-5.85, 2.16, 45.79], [-4.31, 9.39, 45.5], [-7.22, 4.8, 45.47], [-4.72, 6.36, 45.23], [-7.88, 0.19, 45.23], [-8.82, 7.09, 44.7], [-6.4, 8.16, 44.54], [-10.75, 8.73, 43.81], [-2.1, 7.65, 43.72], [-5.72, 0.73, 43.51], [-3.19, 0.01, 43.3], [-3.71, 5.74, 43.03], [-6.51, 6.02, 42.94], [-4.7, 8.1, 42.38], [-7.63, 8.86, 42.24], [-6.01, 2.49, 41.64], [-9.18, 6.8, 41.38], [-7.77, 4.28, 41.02], [-4.79, 4.72, 40.92], [-2.56, 6.41, 40.77], [-5.73, 0.03, 40.54], [-6.49, 7.0, 40.34], [-4.14, 8.17, 39.72], [-8.42, 8.65, 39.34], [-11.09, 7.55, 39.09], [-9.02, 5.69, 38.84], [-6.5, 4.93, 38.79], [-7.19, 0.75, 38.44], [-4.25, 5.97, 38.31], [-2.43, 8.11, 37.78], [-5.41, 8.92, 37.6], [-9.38, 7.5, 37.06], [-6.93, 6.76, 36.83], [-5.51, 4.28, 36.39], [-8.19, 9.72, 36.25], [-5.96, 1.42, 36.13], [-3.54, 0.04, 35.86], [-4.28, 7.01, 35.69], [-1.93, 8.17, 35.21], [-6.15, 8.76, 34.87], [-8.87, 7.46, 34.49], [-6.79, 5.69, 34.41], [-4.3, 4.88, 34.04], [-5.05, 0.83, 33.65], [-7.71, 1.11, 33.56], [-0.35, 8.19, 33.28], [-3.2, 9.06, 33.23], [-8.36, 2.53, 46.39], [-0.21, 7.14, 45.79], [-9.95, 4.41, 45.5], [-1.58, 9.78, 45.47], [-10.37, 1.38, 45.23], [-2.24, 5.17, 45.23], [-3.18, 2.1, 44.7], [-0.76, 3.17, 44.54], [-5.11, 3.74, 43.81], [-7.74, 2.67, 43.72], [-0.08, 5.71, 43.51], [-8.84, 4.99, 43.3], [-9.35, 0.76, 43.03], [-0.87, 1.04, 42.94], [-10.34, 3.11, 42.38], [-1.99, 3.87, 42.24], [-0.37, 7.47, 41.64], [-3.54, 1.82, 41.38], [-2.13, 9.26, 41.02], [-10.44, 9.7, 40.92], [-8.2, 1.42, 40.77], [-0.08, 5.01, 40.54], [-0.85, 2.02, 40.34], [-9.78, 3.19, 39.72], [-2.78, 3.67, 39.34], [-5.44, 2.56, 39.09], [-3.38, 0.71, 38.84], [-0.86, 9.91, 38.79], [-1.54, 5.74, 38.44], [-9.89, 0.98, 38.3], [-8.07, 3.13, 37.78], [-11.04, 3.94, 37.61], [-3.75, 2.51, 37.09], [-1.29, 1.77, 36.8], [-11.14, 9.28, 36.37], [-2.58, 4.75, 36.27], [-0.31, 6.41, 36.12], [-9.19, 5.02, 35.87], [-9.92, 2.0, 35.7], [-7.58, 3.15, 35.21], [-0.5, 3.76, 34.91], [-3.24, 2.54, 34.61], [-1.12, 0.72, 34.26], [-9.85, 9.84, 34.1], [-10.7, 5.77, 33.55], [-2.01, 5.9, 33.83], [-6.04, 3.19, 33.23], [-8.7, 4.13, 33.22]], "relaxed_positions_A": [[-2.82, 7.48, 7.37], [-0.0, 4.24, 8.89], [-0.0, 0.74, 8.9], [-0.01, 7.47, 9.14], [-2.83, 5.77, 10.69], [-2.82, 9.18, 10.7], [-2.83, 2.49, 10.52], [-11.28, 7.47, 12.36], [-0.0, 2.49, 12.19], [-2.82, 4.18, 13.92], [-2.82, 0.81, 13.92], [-2.82, 7.48, 13.92], [-5.64, 5.79, 15.55], [-5.64, 9.16, 15.55], [-5.64, 2.49, 15.55], [-2.82, 7.48, 17.18], [-2.82, 2.49, 17.18], [0.0, 4.18, 18.81], [0.0, 0.81, 18.81], [0.0, 7.48, 18.81], [-2.82, 5.79, 20.44], [-2.82, 9.16, 20.44], [-2.82, 2.49, 20.44], [0.0, 7.48, 22.07], [0.0, 2.49, 22.07], [-2.82, 4.18, 23.7], [-2.82, 0.81, 23.7], [-2.82, 7.48, 23.7], [-5.64, 5.79, 25.33], [-5.64, 9.16, 25.33], [-5.64, 2.49, 25.33], [-2.86, 7.14, 26.94], [-2.95, 2.62, 26.86], [-11.12, 4.12, 28.22], [-1.29, 0.04, 28.62], [-11.09, 7.31, 28.27], [-3.13, 2.66, 31.35], [-2.12, 6.78, 30.34], [-1.5, 9.75, 31.79], [-5.51, 6.72, 31.57], [-8.46, 7.48, 7.37], [-5.65, 4.24, 8.89], [-5.64, 0.74, 8.9], [-5.65, 7.47, 9.14], [-8.47, 5.77, 10.69], [-8.47, 9.18, 10.7], [-8.47, 2.49, 10.52], [-5.64, 7.47, 12.36], [-5.65, 2.49, 12.19], [-8.46, 4.18, 13.92], [-8.46, 0.81, 13.92], [-8.46, 7.48, 13.92], [-11.28, 5.79, 15.55], [-11.28, 9.16, 15.55], [-11.28, 2.49, 15.55], [-8.46, 7.48, 17.18], [-8.46, 2.49, 17.18], [-5.64, 4.18, 18.81], [-5.64, 0.81, 18.81], [-5.64, 7.48, 18.81], [-8.46, 5.79, 20.44], [-8.46, 9.16, 20.44], [-8.46, 2.49, 20.44], [-5.64, 7.48, 22.07], [-5.64, 2.49, 22.07], [-8.46, 4.18, 23.7], [-8.46, 0.81, 23.7], [-8.46, 7.48, 23.7], [-11.28, 5.79, 25.33], [-11.28, 9.16, 25.33], [-11.28, 2.49, 25.33], [-8.33, 7.5, 26.93], [-8.39, 1.86, 27.02], [-5.96, 4.13, 28.68], [-5.66, 0.13, 30.17], [-5.6, 7.32, 28.49], [-8.85, 6.09, 30.43], [-9.58, 9.37, 30.65], [-7.72, 2.62, 31.42], [-10.99, 2.49, 31.76], [-2.76, 7.52, 46.46], [-5.89, 2.16, 45.86], [-4.35, 9.4, 45.56], [-7.27, 4.8, 45.54], [-4.77, 6.36, 45.3], [-7.92, 0.19, 45.3], [-8.86, 7.09, 44.77], [-6.45, 8.16, 44.61], [-10.79, 8.73, 43.88], [-2.14, 7.65, 43.79], [-5.76, 0.73, 43.57], [-3.24, 0.01, 43.36], [-3.75, 5.75, 43.09], [-6.56, 6.03, 43.01], [-4.75, 8.1, 42.45], [-7.67, 8.86, 42.31], [-6.05, 2.49, 41.71], [-9.22, 6.8, 41.45], [-7.81, 4.28, 41.09], [-4.84, 4.72, 40.99], [-2.6, 6.41, 40.83], [-5.77, 0.03, 40.61], [-6.54, 7.0, 40.41], [-4.19, 8.17, 39.79], [-8.47, 8.66, 39.41], [-11.13, 7.55, 39.15], [-9.06, 5.7, 38.9], [-6.55, 4.93, 38.86], [-7.23, 0.77, 38.5], [-4.28, 5.95, 38.37], [-2.47, 8.12, 37.82], [-5.44, 8.94, 37.64], [-9.42, 7.5, 37.1], [-6.94, 6.77, 36.87], [-5.52, 4.29, 36.46], [-8.22, 9.73, 36.3], [-6.0, 1.41, 36.2], [-3.56, 0.02, 35.9], [-4.3, 7.01, 35.77], [-1.94, 8.14, 35.24], [-6.12, 8.78, 34.93], [-8.84, 7.5, 34.54], [-6.77, 5.76, 34.42], [-4.31, 4.87, 34.15], [-5.06, 0.89, 33.71], [-7.74, 1.12, 33.59], [-0.35, 8.18, 33.32], [-3.25, 9.07, 33.28], [-8.4, 2.53, 46.46], [-0.25, 7.14, 45.86], [-9.99, 4.41, 45.56], [-1.62, 9.79, 45.54], [-10.41, 1.38, 45.3], [-2.28, 5.17, 45.3], [-3.22, 2.1, 44.77], [-0.81, 3.18, 44.61], [-5.15, 3.75, 43.88], [-7.78, 2.67, 43.79], [-0.12, 5.72, 43.57], [-8.88, 4.99, 43.36], [-9.39, 0.76, 43.09], [-0.92, 1.04, 43.01], [-10.39, 3.12, 42.45], [-2.03, 3.88, 42.31], [-0.41, 7.48, 41.71], [-3.58, 1.82, 41.45], [-2.17, 9.26, 41.09], [-10.48, 9.7, 40.99], [-8.24, 1.42, 40.83], [-0.13, 5.01, 40.61], [-0.9, 2.02, 40.41], [-9.83, 3.19, 39.79], [-2.82, 3.67, 39.41], [-5.49, 2.57, 39.15], [-3.42, 0.71, 38.9], [-0.91, 9.91, 38.86], [-1.57, 5.75, 38.5], [-9.92, 0.97, 38.36], [-8.11, 3.15, 37.83], [-11.05, 3.95, 37.64], [-3.78, 2.5, 37.13], [-1.3, 1.75, 36.84], [-11.17, 9.28, 36.42], [-2.59, 4.74, 36.34], [-0.33, 6.39, 36.16], [-9.18, 5.01, 35.9], [-9.93, 2.0, 35.76], [-7.56, 3.17, 35.26], [-0.47, 3.77, 34.96], [-3.18, 2.57, 34.64], [-1.15, 0.73, 34.29], [-9.89, 9.85, 34.17], [-10.64, 5.79, 33.59], [-1.97, 5.83, 33.85], [-6.04, 3.22, 33.25], [-8.64, 4.1, 33.22]], "largest_force_eV_per_A": 0.055}, "notes_on_the_results": {"warnings": ["K₃P's bare levels, and so the dipole, are those of its partly filled plane, and may be far from a real surface's. So may the line-up, where the crystals hardly bond.", "The Fermi level has reached r²SCAN's own conduction band, whose carriers hold it back, so the barriers are less sure. The edges are read just behind the relaxed atoms.", "The joined cell has rearranged, moving an atom of K in K₃P by 5.8 Å, and another search could end elsewhere."]}, "run_times": ["structure search with the learned potential PET-MAD and D3 (176 atoms): 370 s on 16 vCPUs (Intel Xeon).", "r²SCAN+rVV10 potentials and edges of a bulk crystal in our DFT code (8 atoms): 7 s on 16 vCPUs (AMD EPYC).", "HSE06 band edges of a bulk crystal in our DFT code (8 atoms): 8 s on 16 vCPUs (AMD EPYC).", "r²SCAN+rVV10 relaxation of a slab in our DFT code, 7 runs (80 to 176 atoms): 86 to 1,217 s each on 16 vCPUs (Intel Xeon).", "r²SCAN+rVV10 single point of a slab in our DFT code, 3 runs (176 atoms): 383 to 998 s each on 60 vCPUs (AMD EPYC, Intel Xeon).", "r²SCAN+rVV10 single point of a slab in our DFT code, 4 runs (80 to 96 atoms): 147 to 436 s each on 16 vCPUs (Intel Xeon)."]}